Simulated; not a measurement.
{"material": "P6₃/mmc MoSe₂(0001) on P-43m Cu₃TaSe₄(110)", "family": "junctions of semiconductors and insulators", "design": {"substrate": "Cu3TaSe4", "film": "MoSe2", "fit": 1}, "method": "One abrupt interface between two stoichiometric slabs in vacuum, at 0 K, with the film strained to the substrate. Indices are on the axes of each space group's standard setting. Each crystal was relaxed beforehand in r²SCAN+rVV10 in VASP. The learned potential PET-MAD ranked its faces and endings, and with D3 chose the arrangement, and but for magnetic metals and some other magnets set the film's thinning and inner displacements and each slab's far face, which DFT holds as they are. r²SCAN+rVV10 in our DFT code (PAW, 480 eV, dipole correction) relaxed up to 6 Å on each side of the interface, and the same atoms of each slab alone, for up to three pairs of endings. The values are those of the pair with the highest work of separation less the cost of its two cuts, which is the potential's less what the bare slabs gain in DFT. Band edges are those of the unstrained bulk crystals in HSE06, plus any spin–orbit shift from r²SCAN in VASP, lined up by the atoms' potentials in each slab's middle, and followed to the interface along any field there.", "check_against_measurements": {"summary": "The valence offsets were compared with published measurements on 103 pairs, whatever face was measured, and the conduction offsets on 40, many of them derived from measured gaps. They were 0.91 and 0.93 eV off (root mean square). Half of the valence offsets were within 0.38 eV, but 19 missed by over 1 eV, and the worst by 3.9 eV. Sorted afterwards, those with a face that is said to be made neutral by a partly filled plane, or with a warning of a field, did no better than predicting no change, and those with a gap of over 6 eV were about 1.2 eV off. The work and the dipole are unchecked. About a fifth of the library was added after this comparison: most of its magnets, ordered alloys and semimetals, every crystal of over 24 atoms, and those with Pr, Nd or a noble gas.", "properties": {"valence offset": {"bar": "missed, with a mean error in a change of 0.92 eV, against a bar of 0.35 and 1.76 for predicting no change", "least_change_taken_as_resolved": "0.95 eV"}, "conduction offset": {"bar": "missed, with a mean error in a change of 0.70 eV, against a bar of 0.35 and 1.42 for predicting no change", "least_change_taken_as_resolved": "0.95 eV"}}}, "warnings": ["Nothing tests how far the two crystals would react in time, or whether this interface could be grown. Other faces, endings or oxygen contents can give very different values."], "caution": "Some of these results are doubtful; see the notes after them.", "substrate": {"formula": "Cu3TaSe4", "space_group": "P-43m", "lattice_lengths_A": [5.619, 5.619, 5.619], "face": "(110)", "cells_in_the_ending": 1, "outer_planes_before_relaxing": "CuSe, CuTaSe₂ at 2.0 Å (the cut goes through a plane of Cu₂Se₂, and leaves it partly filled, with CuSe)", "on_the_relaxed_bare_face": "each element's outermost atom lies at a depth of 0.0 Å for Se, 0.4 Å for Cu and 2.0 Å for Ta", "hse06_gap_eV": 2.39, "r2scan_rvv10_gap_without_spin_orbit_coupling_eV": 1.74, "spin_orbit_coupling_included": true, "bare_ionisation_energy_eV": 5.32, "bare_electron_affinity_eV": 2.92}, "film": {"formula": "MoSe2", "space_group": "P6_3/mmc", "lattice_lengths_A": [3.31, 3.31, 13.126], "face": "(0001)", "cells_in_the_ending": 1, "outer_planes_before_relaxing": "Se, Mo at 1.7 Å", "on_the_relaxed_bare_face": "each element's outermost atom lies at a depth of 0.0 Å for Se and 1.7 Å for Mo", "note": "The lattice lengths are the unstrained crystal's, and the bare levels the strained film's.", "hse06_gap_eV": 1.4, "r2scan_rvv10_gap_without_spin_orbit_coupling_eV": 1.0, "spin_orbit_coupling_included": true, "bare_ionisation_energy_eV": 5.26, "bare_electron_affinity_eV": 3.86}, "fit": "10 cells of MoSe₂(0001) on 2 of Cu₃TaSe₄(110), with [1-100] along [001], in 89.3 Å² and 200 atoms; the film is strained by −2.0% and −4.0% in the plane and +1.8% along its normal", "values": {"valence_offset_eV": -0.35, "conduction_offset_eV": -1.34, "work_of_separation_J_per_m2": 0.36, "shortest_distance_across_A": 2.36, "interface_dipole_eV": -0.41, "alignment": "staggered (type II), with the lower conduction edge in MoSe₂ and the higher valence edge in Cu₃TaSe₄"}, "standard_errors": {}, "definitions": {"valence_offset_eV": "The film's valence edge less the substrate's.", "conduction_offset_eV": "The film's conduction edge less the substrate's.", "work_of_separation_J_per_m2": "The energy to part the interface into two relaxed slabs, with the film still strained.", "shortest_distance_across_A": "The shortest distance between an atom of the substrate and one of the film.", "interface_dipole_eV": "How far joining raises the film's levels against the substrate's, from where a common vacuum level puts them."}, "search": ["the learned potential PET-MAD, with D3's dispersion, relaxed 32 placings, and has a work of separation of 0.42 J/m² for this one", "Cu₃TaSe₄ ends, before relaxing and in one cell of its face, in CuSe, CuTaSe₂ at 2.0 Å (the cut goes through a plane of Cu₂Se₂, and leaves it partly filled, with CuSe)", "MoSe₂ ends, before relaxing and in one cell of its face, in Se, Mo at 1.7 Å"], "other_endings": [], "bonding": "shortest distance across 2.36 Å (Se–Cu, the film's atom first); contacts within 1.17 times their covalent radii and 0.7 Å of both atoms' shortest: Se–Cu 2.2 per nm² at 2.36–2.50 Å", "structure": {"cell_A": [[5.619, 0.0, 0.0], [0.0, 15.894, 0.0], [0.0, 0.0, 60.48]], "symbols": "Se Cu Cu Ta Se Se Se Cu Cu Se Cu Ta Se Se Se Cu Cu Se Cu Ta Se Se Se Cu Cu Se Cu Ta Se Se Se Cu Cu Se Cu Ta Se Se Cu Se Se Cu Cu Ta Se Se Se Cu Cu Se Cu Ta Se Se Se Cu Cu Se Cu Ta Se Se Se Cu Cu Se Cu Ta Se Se Se Cu Cu Se Cu Ta Se Se Cu Se Se Mo Se Se Mo Se Se Mo Se Se Mo Se Se Mo Se Se Mo Se Se Mo Se Se Mo Se Se Mo Se Se Mo Se Se Mo Se Se Mo Se Se Mo Se Se Mo Se Se Mo Se Se Mo Se Se Mo Se Se Mo Se Se Mo Se Se Mo Se Se Mo Se Se Mo Se Se Mo Se Se Mo Se Se Mo Se Se Mo Se Se Mo Se Se Mo Se Se Mo Se Se Mo Se Se Mo Se Se Mo Se Se Mo Se Se Mo Se Se Mo Se Se Mo Se Se Mo Se Se Mo Se Se Mo Se Se Mo Se", "substrate_atoms": 80, "positions_from_the_learned_potential_A": [[4.29, 4.2, 7.33], [3.06, 6.09, 7.82], [0.01, 4.0, 9.34], [2.81, 3.97, 9.29], [1.39, 6.02, 9.44], [1.41, 2.01, 9.28], [4.22, 0.0, 11.32], [2.75, 1.96, 11.3], [2.86, 5.93, 11.37], [4.2, 3.93, 11.31], [0.0, 0.0, 13.31], [2.81, 0.0, 13.31], [1.4, 2.0, 13.31], [1.4, 5.95, 13.31], [4.22, 3.97, 15.29], [2.81, 5.96, 15.3], [2.81, 1.99, 15.3], [4.22, 0.0, 15.31], [0.0, 3.97, 17.29], [2.81, 3.97, 17.29], [1.4, 5.97, 17.29], [1.4, 1.98, 17.29], [4.22, 0.0, 19.26], [2.81, 1.99, 19.27], [2.81, 5.96, 19.27], [4.22, 3.97, 19.28], [0.0, 0.0, 21.26], [2.81, 0.0, 21.26], [1.4, 2.0, 21.26], [1.4, 5.95, 21.26], [4.22, 4.04, 23.18], [2.79, 6.01, 23.28], [2.81, 2.03, 23.23], [4.21, 0.03, 23.26], [0.12, 4.07, 25.06], [2.9, 4.01, 25.25], [1.53, 6.07, 25.39], [1.47, 2.07, 25.23], [2.91, 5.79, 27.35], [4.45, 3.98, 27.08], [4.29, 12.15, 7.33], [3.06, 14.04, 7.82], [0.01, 11.94, 9.34], [2.81, 11.91, 9.29], [1.39, 13.97, 9.44], [1.41, 9.96, 9.28], [4.22, 7.95, 11.32], [2.75, 9.91, 11.3], [2.86, 13.88, 11.37], [4.2, 11.88, 11.31], [0.0, 7.95, 13.31], [2.81, 7.95, 13.31], [1.4, 9.94, 13.31], [1.4, 13.9, 13.31], [4.22, 11.92, 15.29], [2.81, 13.91, 15.3], [2.81, 9.93, 15.3], [4.22, 7.95, 15.31], [0.0, 11.92, 17.29], [2.81, 11.92, 17.29], [1.4, 13.92, 17.29], [1.4, 9.92, 17.29], [4.22, 7.95, 19.26], [2.81, 9.93, 19.27], [2.81, 13.91, 19.27], [4.22, 11.92, 19.28], [0.0, 7.95, 21.26], [2.81, 7.95, 21.26], [1.4, 9.94, 21.26], [1.4, 13.9, 21.26], [4.21, 12.0, 23.13], [2.77, 13.97, 23.33], [2.87, 9.96, 23.14], [4.24, 7.97, 23.24], [0.06, 11.9, 25.05], [2.84, 11.79, 25.15], [1.51, 13.85, 25.48], [1.4, 9.88, 25.05], [2.79, 13.19, 27.41], [4.34, 11.43, 26.98], [4.87, 6.85, 53.15], [0.2, 5.26, 51.46], [4.87, 6.85, 49.78], [0.16, 5.26, 46.47], [4.84, 6.85, 44.78], [0.16, 5.26, 43.09], [4.85, 6.85, 39.79], [0.17, 5.26, 38.1], [4.85, 6.85, 36.4], [0.15, 5.28, 33.1], [4.83, 6.84, 31.38], [0.18, 5.22, 29.76], [4.87, 10.03, 53.15], [0.2, 8.44, 51.46], [4.87, 10.03, 49.78], [0.16, 8.44, 46.47], [4.84, 10.03, 44.78], [0.16, 8.44, 43.09], [4.85, 10.03, 39.79], [0.17, 8.44, 38.1], [4.85, 10.03, 36.4], [0.17, 8.43, 33.05], [4.83, 10.02, 31.38], [0.16, 8.43, 29.68], [2.06, 8.44, 53.15], [3.01, 6.85, 51.46], [2.06, 8.44, 49.78], [2.97, 6.85, 46.47], [2.03, 8.44, 44.78], [2.97, 6.85, 43.09], [2.04, 8.44, 39.79], [2.98, 6.85, 38.1], [2.04, 8.44, 36.4], [2.98, 6.86, 33.09], [2.03, 8.41, 31.36], [2.97, 6.79, 29.66], [4.87, 13.21, 53.15], [0.2, 11.62, 51.46], [4.87, 13.21, 49.78], [0.16, 11.62, 46.47], [4.84, 13.21, 44.78], [0.16, 11.62, 43.09], [4.85, 13.21, 39.79], [0.17, 11.62, 38.1], [4.85, 13.21, 36.4], [0.16, 11.6, 33.08], [4.85, 13.21, 31.42], [0.19, 11.63, 29.75], [2.06, 11.62, 53.15], [3.01, 10.03, 51.46], [2.06, 11.62, 49.78], [2.97, 10.03, 46.47], [2.03, 11.62, 44.78], [2.97, 10.03, 43.09], [2.04, 11.62, 39.79], [2.98, 10.03, 38.1], [2.04, 11.62, 36.4], [2.97, 10.0, 33.07], [2.04, 11.61, 31.42], [2.96, 10.02, 29.7], [4.87, 0.49, 53.15], [0.2, 14.8, 51.46], [4.87, 0.49, 49.78], [0.16, 14.8, 46.47], [4.84, 0.49, 44.78], [0.16, 14.8, 43.09], [4.85, 0.49, 39.79], [0.17, 14.8, 38.1], [4.85, 0.49, 36.4], [0.15, 14.78, 33.13], [4.82, 0.49, 31.47], [0.16, 14.82, 29.75], [2.06, 14.8, 53.15], [3.01, 13.21, 51.46], [2.06, 14.8, 49.78], [2.97, 13.21, 46.47], [2.03, 14.8, 44.78], [2.97, 13.21, 43.09], [2.04, 14.8, 39.79], [2.98, 13.21, 38.1], [2.04, 14.8, 36.4], [2.97, 13.19, 33.11], [2.01, 14.81, 31.45], [2.96, 13.25, 29.76], [4.87, 3.67, 53.15], [0.2, 2.08, 51.46], [4.87, 3.67, 49.78], [0.16, 2.08, 46.47], [4.84, 3.67, 44.78], [0.16, 2.08, 43.09], [4.85, 3.67, 39.79], [0.17, 2.08, 38.1], [4.85, 3.67, 36.4], [0.14, 2.08, 33.16], [4.83, 3.66, 31.46], [0.16, 2.06, 29.78], [2.06, 2.08, 53.15], [3.01, 0.49, 51.46], [2.06, 2.08, 49.78], [2.97, 0.49, 46.47], [2.03, 2.08, 44.78], [2.97, 0.49, 43.09], [2.04, 2.08, 39.79], [2.98, 0.49, 38.1], [2.04, 2.08, 36.4], [2.96, 0.47, 33.16], [2.0, 2.06, 31.49], [2.96, 0.51, 29.77], [2.06, 5.26, 53.15], [3.01, 3.67, 51.46], [2.06, 5.26, 49.78], [2.97, 3.67, 46.47], [2.03, 5.26, 44.78], [2.97, 3.67, 43.09], [2.04, 5.26, 39.79], [2.98, 3.67, 38.1], [2.04, 5.26, 36.4], [2.96, 3.68, 33.14], [2.03, 5.26, 31.44], [2.94, 3.62, 29.81]], "relaxed_positions_A": [[4.29, 4.2, 7.33], [3.06, 6.09, 7.82], [0.01, 4.0, 9.34], [2.81, 3.97, 9.29], [1.39, 6.02, 9.44], [1.41, 2.01, 9.28], [4.22, 0.0, 11.32], [2.75, 1.96, 11.3], [2.86, 5.93, 11.37], [4.2, 3.93, 11.31], [0.0, 0.0, 13.31], [2.81, 0.0, 13.31], [1.4, 2.0, 13.31], [1.4, 5.95, 13.31], [4.22, 3.97, 15.29], [2.81, 5.96, 15.3], [2.81, 1.99, 15.3], [4.22, 0.0, 15.31], [0.0, 3.97, 17.29], [2.81, 3.97, 17.29], [1.4, 5.97, 17.29], [1.4, 1.98, 17.29], [4.22, 0.0, 19.26], [2.81, 1.99, 19.27], [2.81, 5.96, 19.27], [4.22, 3.97, 19.28], [0.0, 0.0, 21.26], [2.81, 0.0, 21.26], [1.4, 2.0, 21.26], [1.4, 5.95, 21.26], [4.24, 4.03, 23.17], [2.82, 6.01, 23.27], [2.82, 2.04, 23.23], [4.22, 0.03, 23.26], [0.11, 4.07, 25.08], [2.89, 4.02, 25.22], [1.53, 6.07, 25.37], [1.47, 2.07, 25.23], [2.92, 5.85, 27.33], [4.41, 4.01, 27.09], [4.29, 12.15, 7.33], [3.06, 14.04, 7.82], [0.01, 11.94, 9.34], [2.81, 11.91, 9.29], [1.39, 13.97, 9.44], [1.41, 9.96, 9.28], [4.22, 7.95, 11.32], [2.75, 9.91, 11.3], [2.86, 13.88, 11.37], [4.2, 11.88, 11.31], [0.0, 7.95, 13.31], [2.81, 7.95, 13.31], [1.4, 9.94, 13.31], [1.4, 13.9, 13.31], [4.22, 11.92, 15.29], [2.81, 13.91, 15.3], [2.81, 9.93, 15.3], [4.22, 7.95, 15.31], [0.0, 11.92, 17.29], [2.81, 11.92, 17.29], [1.4, 13.92, 17.29], [1.4, 9.92, 17.29], [4.22, 7.95, 19.26], [2.81, 9.93, 19.27], [2.81, 13.91, 19.27], [4.22, 11.92, 19.28], [0.0, 7.95, 21.26], [2.81, 7.95, 21.26], [1.4, 9.94, 21.26], [1.4, 13.9, 21.26], [4.23, 11.98, 23.12], [2.8, 13.95, 23.32], [2.86, 9.96, 23.15], [4.25, 7.97, 23.24], [0.06, 11.89, 25.07], [2.84, 11.8, 25.13], [1.51, 13.86, 25.48], [1.4, 9.88, 25.06], [2.8, 13.21, 27.41], [4.32, 11.44, 26.99], [4.85, 6.84, 53.13], [0.17, 5.25, 51.45], [4.84, 6.84, 49.76], [0.14, 5.25, 46.45], [4.81, 6.84, 44.76], [0.13, 5.25, 43.07], [4.82, 6.84, 39.77], [0.14, 5.25, 38.08], [4.82, 6.84, 36.39], [0.15, 5.28, 33.13], [4.84, 6.84, 31.38], [0.17, 5.21, 29.76], [4.85, 10.02, 53.13], [0.17, 8.43, 51.45], [4.84, 10.02, 49.76], [0.14, 8.43, 46.45], [4.81, 10.02, 44.76], [0.13, 8.43, 43.07], [4.82, 10.02, 39.77], [0.14, 8.43, 38.08], [4.82, 10.02, 36.39], [0.16, 8.43, 33.07], [4.84, 10.01, 31.38], [0.15, 8.42, 29.67], [2.04, 8.43, 53.13], [2.98, 6.84, 51.45], [2.03, 8.43, 49.76], [2.95, 6.84, 46.45], [2.0, 8.43, 44.76], [2.94, 6.84, 43.07], [2.01, 8.43, 39.77], [2.95, 6.84, 38.08], [2.01, 8.43, 36.39], [2.98, 6.86, 33.08], [2.02, 8.42, 31.36], [2.96, 6.78, 29.66], [4.85, 13.2, 53.13], [0.17, 11.61, 51.45], [4.84, 13.2, 49.76], [0.14, 11.61, 46.45], [4.81, 13.2, 44.76], [0.13, 11.61, 43.07], [4.82, 13.2, 39.77], [0.14, 11.61, 38.08], [4.82, 13.2, 36.39], [0.16, 11.58, 33.1], [4.84, 13.2, 31.43], [0.19, 11.63, 29.75], [2.04, 11.61, 53.13], [2.98, 10.02, 51.45], [2.03, 11.61, 49.76], [2.95, 10.02, 46.45], [2.0, 11.61, 44.76], [2.94, 10.02, 43.07], [2.01, 11.61, 39.77], [2.95, 10.02, 38.08], [2.01, 11.61, 36.39], [2.97, 9.99, 33.08], [2.03, 11.6, 31.42], [2.96, 10.02, 29.7], [4.85, 0.48, 53.13], [0.17, 14.79, 51.45], [4.84, 0.48, 49.76], [0.14, 14.79, 46.45], [4.81, 0.48, 44.76], [0.13, 14.79, 43.07], [4.82, 0.48, 39.77], [0.14, 14.79, 38.08], [4.82, 0.48, 36.39], [0.14, 14.77, 33.16], [4.82, 0.48, 31.48], [0.16, 14.81, 29.76], [2.04, 14.79, 53.13], [2.98, 13.2, 51.45], [2.03, 14.78, 49.76], [2.95, 13.2, 46.45], [2.0, 14.79, 44.76], [2.94, 13.2, 43.07], [2.01, 14.79, 39.77], [2.95, 13.2, 38.08], [2.01, 14.79, 36.39], [2.97, 13.17, 33.12], [2.0, 14.8, 31.48], [2.95, 13.25, 29.76], [4.85, 3.66, 53.13], [0.17, 2.07, 51.45], [4.84, 3.66, 49.76], [0.14, 2.07, 46.45], [4.81, 3.66, 44.76], [0.13, 2.07, 43.07], [4.82, 3.66, 39.77], [0.14, 2.07, 38.08], [4.82, 3.66, 36.39], [0.13, 2.07, 33.18], [4.82, 3.65, 31.47], [0.15, 2.06, 29.8], [2.04, 2.07, 53.13], [2.98, 0.48, 51.45], [2.03, 2.07, 49.76], [2.95, 0.48, 46.45], [2.0, 2.07, 44.76], [2.94, 0.48, 43.07], [2.01, 2.07, 39.77], [2.95, 0.48, 38.08], [2.01, 2.07, 36.39], [2.96, 0.47, 33.19], [2.01, 2.06, 31.51], [2.95, 0.49, 29.79], [2.04, 5.25, 53.13], [2.98, 3.66, 51.45], [2.03, 5.25, 49.76], [2.95, 3.66, 46.45], [2.0, 5.25, 44.76], [2.94, 3.66, 43.07], [2.01, 5.25, 39.77], [2.95, 3.66, 38.08], [2.01, 5.25, 36.39], [2.96, 3.68, 33.17], [2.02, 5.24, 31.45], [2.94, 3.61, 29.82]], "largest_force_eV_per_A": 0.078}, "notes_on_the_results": {"warnings": ["Cu₃TaSe₄'s bare levels, and so the dipole, are those of its partly filled plane, and may be far from a real surface's. So may the line-up, where the crystals hardly bond."]}, "run_times": ["structure search with the learned potential PET-MAD and D3 (200 atoms): 226 s on 16 vCPUs (Intel Xeon).", "r²SCAN+rVV10 potentials and edges of a bulk crystal in our DFT code, 2 runs (6 to 8 atoms): 5 s each on 16 vCPUs (AMD EPYC).", "HSE06 band edges of a bulk crystal in our DFT code, 2 runs (6 to 8 atoms): 9 to 12 s each on 16 vCPUs (AMD EPYC).", "r²SCAN+rVV10 relaxation of a slab in our DFT code, 3 runs (80 to 200 atoms): 125 to 1,298 s each on 16 vCPUs (AMD EPYC, Intel Xeon).", "r²SCAN+rVV10 single point of a slab in our DFT code, 3 runs (80 to 200 atoms): 59 to 718 s each on 16 vCPUs (AMD EPYC, Intel Xeon)."]}